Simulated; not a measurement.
{"material": "I4₁/amd Sn(100) on Fddd Ag₂SO₄(011)", "family": "metals on semiconductors and insulators", "design": {"substrate": "Ag2SO4", "film": "Sn", "fit": 1}, "method": "One abrupt interface between two stoichiometric slabs in vacuum, at 0 K, with the film strained to the substrate. Indices are on the axes of each space group's standard setting. Each crystal was relaxed beforehand in r²SCAN+rVV10 in VASP. The learned potential PET-MAD ranked its faces and endings, and with D3 chose the arrangement, and but for magnetic metals and some other magnets set the film's thinning and inner displacements and each slab's far face, which DFT holds as they are. r²SCAN+rVV10 in our DFT code (PAW, 480 eV, dipole correction) relaxed up to 6 Å on each side of the interface, and the same atoms of each slab alone, for up to three pairs of endings. The values are those of the pair with the highest work of separation less the cost of its two cuts, which is the potential's less what the bare slabs gain in DFT. Band edges are those of the unstrained bulk crystals in HSE06, plus any spin–orbit shift from r²SCAN in VASP, lined up by the atoms' potentials in each slab's middle, and followed to the interface along any field there.", "check_against_measurements": {"summary": "The barriers were compared with published measurements on 249 pairs, whatever face was measured and with a pair's two barriers related by its measured gap, and were 0.45 eV off for electrons and 0.53 for holes (root mean square), with the largest misses on wide gaps. Their differences between two substrates under one metal beat predicting none, though for electrons only narrowly without the gaps of over 5 eV, but those between two metals on one substrate didn't: they were 0.44 eV off against 0.38, though 70% of those measured at 0.2 eV or more had the right sign. The works were compared with those of 62 pairs, mostly from liquid drops on ceramics or glass and then raised by 28% (the median by which the solid metals' calculated surface energies exceed their liquids' measured surface tensions), and were 0.76 J/m² too high on average, most of all on nitrides, SiC and diamond, and their differences were worse than predicting none (1.04 against 0.54 J/m²). The dipole is unchecked. Where two metals' barriers were calculated to differ by 0.65 eV or more, the measured difference was typically a third of that, so a ranking of metals is the calculation's, and may not hold in real contacts. The 25 electron barriers that were calculated at 0.6 eV or less, with 1.5 eV or more for holes, were 0.5 eV too low on average. About a fifth of the library was added after this comparison: most of its magnets, ordered alloys and semimetals, every crystal of over 24 atoms, and those with Pr, Nd or a noble gas. Eleven electron barriers with those metals, seven of them Cr's, were then 0.77 eV off, or 0.43 without Cr on BN, which was 2.2 eV too low. Three more were stopped unfinished.", "properties": {"electron barrier": {"bar": "missed, with an error in a change of substrate of 0.63 eV, against a bar of 0.40 and 1.31 for predicting no change", "least_change_taken_as_resolved": "0.65 eV"}, "hole barrier": {"bar": "missed, with an error in a change of substrate of 0.80 eV, against a bar of 0.40 and 1.71 for predicting no change", "least_change_taken_as_resolved": "0.8 eV"}}, "failed": {"a barrier's change between two metals on one substrate": "an error of 0.44 eV, against a bar of 0.40 and 0.38 for predicting no change", "work of separation": "an error in a change of 1.04 J/m², against a bar of 0.45 and 0.54 for predicting no change"}}, "known_limit": "Against measurements of liquid metals on crystals with a gap, this method's works of separation did worse than predicting no change. They are those of ideal, clean faces, and can be many times the measured ones, above all on diamond, SiC and nitrides. Our DFT code often warns that a k-mesh, which is shifted off Γ, lacks the crystal's symmetry. For 107 bulk crystals with that warning, the HSE06 gaps were within 0.1 eV of VASP's. Its effect on the slabs is untested.", "warnings": ["Nothing tests how far the two crystals would react in time, or whether this interface could be grown. Other faces, endings or oxygen contents can give very different values."], "caution": "Some of these results are doubtful; see the notes after them.", "substrate": {"formula": "Ag2SO4", "space_group": "Fddd", "lattice_lengths_A": [5.774, 10.155, 12.617], "face": "(011)", "cells_in_the_ending": 1, "outer_planes_before_relaxing": "Ag₂O₂, S₂O₄ at 1.4 Å, Ag₂O₂ at 2.8 Å", "on_the_relaxed_bare_face": "each element's outermost atom lies at a depth of 0.0 Å for O, 0.4 Å for Ag and 1.2 Å for S", "hse06_gap_eV": 3.16, "r2scan_rvv10_gap_without_spin_orbit_coupling_eV": 1.77, "spin_orbit_coupling_included": true, "bare_ionisation_energy_eV": 7.05, "bare_electron_affinity_eV": 3.88}, "film": {"formula": "Sn", "space_group": "I4_1/amd", "lattice_lengths_A": [5.836, 5.836, 3.185], "face": "(100)", "cells_in_the_ending": 1, "outer_planes_before_relaxing": "Sn₂, Sn₂ at 2.9 Å", "note": "The lattice lengths are the unstrained crystal's, and the bare levels the strained film's.", "bare_work_function_eV": 4.25}, "fit": "5 cells of Sn(100) on 2 of Ag₂SO₄(011), with [010] along [100], in 93.5 Å² and 180 atoms; the film is strained by +1.7% and −1.1% in the plane and −0.2% along its normal", "values": {"electron_barrier_eV": 1.42, "hole_barrier_eV": 1.75, "work_of_separation_J_per_m2": 0.91, "shortest_distance_across_A": 2.28, "interface_dipole_eV": -1.05}, "standard_errors": {}, "definitions": {"electron_barrier_eV": "The substrate's conduction edge less the Fermi level.", "hole_barrier_eV": "The Fermi level less the substrate's valence edge.", "work_of_separation_J_per_m2": "The energy to part the interface into two relaxed slabs, with the film still strained.", "shortest_distance_across_A": "The shortest distance between an atom of the substrate and one of the film.", "interface_dipole_eV": "How far joining raises the film's levels against the substrate's, from where a common vacuum level puts them."}, "search": ["the learned potential PET-MAD, with D3's dispersion, relaxed 32 placings, and has a work of separation of 0.87 J/m² for this one", "Ag₂SO₄ ends, before relaxing and in one cell of its face, in Ag₂O₂, S₂O₄ at 1.4 Å, Ag₂O₂ at 2.8 Å", "Sn ends, before relaxing and in one cell of its face, in Sn₂, Sn₂ at 2.9 Å"], "other_endings": [], "bonding": "shortest distance across 2.28 Å (Sn–O, the film's atom first); contacts within 1.17 times their covalent radii and 0.7 Å of both atoms' shortest: Sn–O 1.1 per nm² at 2.28 Å, Sn–Ag 12.8 per nm² at 2.71–3.13 Å", "structure": {"cell_A": [[5.774, 0.0, 0.0], [0.0, 16.196, 0.0], [0.0, 0.0, 43.2]], "symbols": "Ag Ag O O O O S S O O O O Ag Ag Ag Ag O O O O S S O O O O Ag Ag Ag Ag O O O O S S O O O O Ag Ag Ag Ag O O O O S S O O O O Ag Ag Ag Ag O O O O S S O O O O Ag Ag Ag Ag O O O O S S O O O O Ag Ag Ag Ag O O O O S S O O O O Ag Ag Ag Ag O O O O S S O O O O Ag Ag Ag Ag O O O O S S O O O O Ag Ag Ag Ag O O O O S S O O O O Ag Ag Sn Sn Sn Sn Sn Sn Sn Sn Sn Sn Sn Sn Sn Sn Sn Sn Sn Sn Sn Sn Sn Sn Sn Sn Sn Sn Sn Sn Sn Sn Sn Sn Sn Sn Sn Sn Sn Sn Sn Sn", "substrate_atoms": 140, "positions_from_the_learned_potential_A": [[1.54, 1.27, 7.24], [5.65, 5.32, 7.23], [3.51, 0.46, 6.87], [3.68, 4.51, 6.87], [1.92, 5.9, 7.82], [5.27, 1.86, 7.81], [4.42, 0.64, 8.01], [2.78, 4.69, 8.01], [5.3, 7.56, 8.16], [1.9, 3.51, 8.17], [3.56, 4.87, 9.28], [3.64, 0.82, 9.28], [5.6, 3.49, 9.54], [1.59, 7.54, 9.54], [4.36, 6.72, 10.53], [2.85, 2.67, 10.53], [0.59, 5.38, 10.83], [0.85, 1.33, 10.83], [4.93, 2.67, 11.9], [2.29, 6.72, 11.9], [1.44, 5.5, 12.04], [5.77, 1.45, 12.04], [2.29, 4.29, 12.18], [4.93, 0.24, 12.18], [0.84, 1.58, 13.26], [0.6, 5.63, 13.26], [2.89, 0.3, 13.48], [4.33, 4.35, 13.48], [1.44, 3.47, 14.56], [5.77, 7.52, 14.56], [3.49, 2.19, 14.78], [3.73, 6.24, 14.78], [2.04, 7.58, 15.86], [5.17, 3.53, 15.86], [4.33, 2.32, 16.0], [2.89, 6.37, 16.0], [5.17, 1.11, 16.14], [2.04, 5.15, 16.14], [3.73, 6.49, 17.21], [3.49, 2.44, 17.21], [5.77, 5.21, 17.43], [1.44, 1.16, 17.43], [4.33, 0.29, 18.52], [2.89, 4.34, 18.52], [0.6, 7.11, 18.74], [0.84, 3.06, 18.74], [4.93, 4.4, 19.82], [2.29, 0.35, 19.82], [1.44, 7.23, 19.95], [5.77, 3.18, 19.95], [2.29, 6.02, 20.09], [4.93, 1.97, 20.09], [0.85, 3.31, 21.17], [0.59, 7.36, 21.17], [2.88, 2.08, 21.46], [4.36, 6.01, 21.45], [1.42, 5.24, 22.51], [0.1, 1.15, 22.44], [3.53, 3.99, 22.87], [3.63, 7.89, 22.68], [2.05, 1.15, 24.1], [5.24, 5.25, 24.04], [4.41, 4.02, 24.06], [2.92, 16.14, 23.98], [5.27, 2.82, 24.08], [1.87, 7.0, 24.11], [3.95, 16.15, 25.06], [3.54, 4.04, 25.29], [5.75, 7.12, 25.52], [0.25, 1.28, 25.66], [1.54, 9.37, 7.24], [5.65, 13.42, 7.23], [3.51, 8.56, 6.87], [3.68, 12.6, 6.87], [1.92, 14.0, 7.82], [5.27, 9.95, 7.81], [4.42, 8.74, 8.01], [2.78, 12.79, 8.01], [5.3, 15.66, 8.16], [1.9, 11.61, 8.17], [3.56, 12.97, 9.28], [3.64, 8.91, 9.28], [5.6, 11.59, 9.54], [1.59, 15.64, 9.54], [4.36, 14.82, 10.53], [2.85, 10.77, 10.53], [0.59, 13.48, 10.83], [0.85, 9.43, 10.83], [4.93, 10.76, 11.9], [2.29, 14.81, 11.9], [1.44, 13.6, 12.04], [5.77, 9.55, 12.04], [2.29, 12.39, 12.18], [4.93, 8.34, 12.18], [0.84, 9.68, 13.26], [0.6, 13.72, 13.26], [2.89, 8.4, 13.48], [4.33, 12.45, 13.48], [1.44, 11.57, 14.56], [5.77, 15.62, 14.56], [3.49, 10.29, 14.78], [3.73, 14.34, 14.78], [2.04, 15.68, 15.86], [5.17, 11.63, 15.86], [4.33, 10.42, 16.0], [2.89, 14.47, 16.0], [5.17, 9.2, 16.14], [2.04, 13.25, 16.14], [3.73, 14.59, 17.21], [3.49, 10.54, 17.21], [5.77, 13.31, 17.43], [1.44, 9.26, 17.43], [4.33, 8.39, 18.52], [2.89, 12.44, 18.52], [0.6, 15.21, 18.74], [0.84, 11.16, 18.74], [4.93, 12.49, 19.82], [2.29, 8.45, 19.82], [1.44, 15.33, 19.95], [5.77, 11.28, 19.95], [2.29, 14.12, 20.09], [4.93, 10.07, 20.09], [0.85, 11.41, 21.17], [0.6, 15.45, 21.18], [2.86, 10.12, 21.36], [4.33, 14.23, 21.39], [1.67, 13.25, 22.45], [5.7, 9.25, 22.49], [3.77, 11.92, 22.62], [3.61, 16.19, 22.66], [2.08, 9.39, 23.77], [5.32, 13.37, 23.74], [4.51, 12.11, 23.89], [2.84, 8.11, 23.92], [5.42, 10.97, 24.14], [2.09, 14.92, 24.09], [3.74, 8.23, 25.09], [3.57, 12.29, 25.02], [0.18, 14.44, 25.6], [1.76, 10.86, 25.51], [3.92, 11.24, 36.33], [1.03, 8.87, 36.33], [1.04, 9.67, 33.45], [3.93, 10.42, 33.45], [3.89, 11.24, 30.51], [1.04, 8.84, 30.48], [0.88, 9.13, 27.47], [3.85, 10.29, 27.64], [3.92, 14.48, 36.33], [1.03, 12.11, 36.33], [1.04, 12.91, 33.45], [3.93, 13.66, 33.45], [3.93, 14.47, 30.52], [1.0, 12.02, 30.53], [0.99, 12.51, 27.58], [3.86, 13.57, 27.59], [3.92, 1.52, 36.33], [1.03, 15.35, 36.33], [1.04, 16.15, 33.45], [3.93, 0.71, 33.45], [3.94, 1.53, 30.59], [1.02, 15.24, 30.59], [1.18, 15.79, 27.71], [3.96, 0.65, 27.69], [3.92, 4.76, 36.33], [1.03, 2.39, 36.33], [1.04, 3.19, 33.45], [3.93, 3.95, 33.45], [3.93, 4.72, 30.58], [1.05, 2.3, 30.55], [1.17, 2.91, 27.7], [4.01, 3.85, 27.44], [3.92, 8.0, 36.33], [1.03, 5.63, 36.33], [1.04, 6.43, 33.45], [3.93, 7.18, 33.45], [3.93, 8.02, 30.59], [1.03, 5.58, 30.57], [1.17, 5.93, 27.65], [3.92, 7.04, 27.77]], "relaxed_positions_A": [[1.54, 1.27, 7.24], [5.65, 5.32, 7.23], [3.51, 0.46, 6.87], [3.68, 4.51, 6.87], [1.92, 5.9, 7.82], [5.27, 1.86, 7.81], [4.42, 0.64, 8.01], [2.78, 4.69, 8.01], [5.3, 7.56, 8.16], [1.9, 3.51, 8.17], [3.56, 4.87, 9.28], [3.64, 0.82, 9.28], [5.6, 3.49, 9.54], [1.59, 7.54, 9.54], [4.36, 6.72, 10.53], [2.85, 2.67, 10.53], [0.59, 5.38, 10.83], [0.85, 1.33, 10.83], [4.93, 2.67, 11.9], [2.29, 6.72, 11.9], [1.44, 5.5, 12.04], [5.77, 1.45, 12.04], [2.29, 4.29, 12.18], [4.93, 0.24, 12.18], [0.84, 1.58, 13.26], [0.6, 5.63, 13.26], [2.89, 0.3, 13.48], [4.33, 4.35, 13.48], [1.44, 3.47, 14.56], [5.77, 7.52, 14.56], [3.49, 2.19, 14.78], [3.73, 6.24, 14.78], [2.04, 7.58, 15.86], [5.17, 3.53, 15.86], [4.33, 2.32, 16.0], [2.89, 6.37, 16.0], [5.17, 1.11, 16.14], [2.04, 5.15, 16.14], [3.73, 6.49, 17.21], [3.49, 2.44, 17.21], [5.77, 5.21, 17.43], [1.44, 1.16, 17.43], [4.33, 0.29, 18.52], [2.89, 4.34, 18.52], [0.6, 7.11, 18.74], [0.84, 3.06, 18.74], [4.93, 4.4, 19.82], [2.29, 0.35, 19.82], [1.44, 7.23, 19.95], [5.77, 3.18, 19.95], [2.29, 6.02, 20.09], [4.93, 1.97, 20.09], [0.85, 3.31, 21.17], [0.59, 7.36, 21.17], [2.88, 2.03, 21.5], [4.36, 5.95, 21.47], [1.44, 5.21, 22.5], [0.03, 1.13, 22.45], [3.51, 3.92, 22.89], [3.61, 7.83, 22.62], [1.99, 1.07, 24.02], [5.24, 5.23, 23.97], [4.42, 3.99, 24.06], [2.88, 16.08, 23.93], [5.3, 2.8, 24.07], [1.91, 6.91, 24.1], [3.92, 16.12, 24.99], [3.6, 4.03, 25.31], [5.77, 7.01, 25.56], [0.22, 1.22, 25.67], [1.54, 9.37, 7.24], [5.65, 13.42, 7.23], [3.51, 8.56, 6.87], [3.68, 12.6, 6.87], [1.92, 14.0, 7.82], [5.27, 9.95, 7.81], [4.42, 8.74, 8.01], [2.78, 12.79, 8.01], [5.3, 15.66, 8.16], [1.9, 11.61, 8.17], [3.56, 12.97, 9.28], [3.64, 8.91, 9.28], [5.6, 11.59, 9.54], [1.59, 15.64, 9.54], [4.36, 14.82, 10.53], [2.85, 10.77, 10.53], [0.59, 13.48, 10.83], [0.85, 9.43, 10.83], [4.93, 10.76, 11.9], [2.29, 14.81, 11.9], [1.44, 13.6, 12.04], [5.77, 9.55, 12.04], [2.29, 12.39, 12.18], [4.93, 8.34, 12.18], [0.84, 9.68, 13.26], [0.6, 13.72, 13.26], [2.89, 8.4, 13.48], [4.33, 12.45, 13.48], [1.44, 11.57, 14.56], [5.77, 15.62, 14.56], [3.49, 10.29, 14.78], [3.73, 14.34, 14.78], [2.04, 15.68, 15.86], [5.17, 11.63, 15.86], [4.33, 10.42, 16.0], [2.89, 14.47, 16.0], [5.17, 9.2, 16.14], [2.04, 13.25, 16.14], [3.73, 14.59, 17.21], [3.49, 10.54, 17.21], [5.77, 13.31, 17.43], [1.44, 9.26, 17.43], [4.33, 8.39, 18.52], [2.89, 12.44, 18.52], [0.6, 15.21, 18.74], [0.84, 11.16, 18.74], [4.93, 12.49, 19.82], [2.29, 8.45, 19.82], [1.44, 15.33, 19.95], [5.77, 11.28, 19.95], [2.29, 14.12, 20.09], [4.93, 10.07, 20.09], [0.85, 11.41, 21.17], [0.59, 15.45, 21.17], [2.85, 10.08, 21.38], [4.34, 14.17, 21.42], [1.61, 13.24, 22.44], [5.69, 9.22, 22.46], [3.73, 11.89, 22.57], [3.56, 16.11, 22.59], [2.08, 9.31, 23.74], [5.25, 13.33, 23.74], [4.48, 12.05, 23.84], [2.85, 8.04, 23.88], [5.42, 10.92, 24.04], [2.07, 14.84, 24.07], [3.79, 8.18, 25.01], [3.54, 12.15, 24.98], [0.07, 14.41, 25.62], [1.69, 10.76, 25.5], [3.9, 11.16, 36.37], [1.01, 8.79, 36.38], [1.02, 9.59, 33.5], [3.91, 10.34, 33.5], [3.88, 11.0, 30.59], [1.02, 8.99, 30.45], [0.94, 9.03, 27.49], [3.93, 10.53, 27.67], [3.9, 14.4, 36.37], [1.01, 12.03, 36.38], [1.02, 12.83, 33.5], [3.91, 13.58, 33.5], [3.89, 14.26, 30.57], [0.99, 12.21, 30.47], [0.98, 12.46, 27.53], [3.84, 13.71, 27.67], [3.9, 1.44, 36.37], [1.01, 15.27, 36.38], [1.02, 16.07, 33.5], [3.91, 0.63, 33.5], [3.89, 1.35, 30.62], [0.98, 15.44, 30.53], [1.27, 15.73, 27.66], [4.0, 0.8, 27.74], [3.9, 4.68, 36.37], [1.01, 2.31, 36.38], [1.02, 3.11, 33.5], [3.91, 3.87, 33.5], [3.86, 4.54, 30.6], [1.0, 2.49, 30.52], [1.34, 2.77, 27.64], [4.17, 4.01, 27.51], [3.9, 7.92, 36.37], [1.01, 5.55, 36.38], [1.02, 6.35, 33.5], [3.91, 7.1, 33.5], [3.93, 7.76, 30.62], [0.97, 5.75, 30.5], [1.29, 5.77, 27.6], [3.85, 7.34, 27.7]], "largest_force_eV_per_A": 0.069}, "notes_on_the_results": {"warnings": ["The joined cell has rearranged, moving an atom of Ag in Ag₂SO₄ by 2.1 Å, and another search could end elsewhere."]}, "run_times": ["structure search with the learned potential PET-MAD and D3 (180 atoms): 765 s on 16 vCPUs (AMD EPYC).", "r²SCAN+rVV10 potentials and edges of a bulk crystal in our DFT code (14 atoms): 7 s on 16 vCPUs (AMD EPYC).", "HSE06 band edges of a bulk crystal in our DFT code (14 atoms): 24 s on 16 vCPUs (AMD EPYC).", "r²SCAN+rVV10 relaxation of a slab in our DFT code, 3 runs (40 to 180 atoms): 184 to 1,925 s each on 16 vCPUs (Intel Xeon).", "r²SCAN+rVV10 single point of a slab in our DFT code, 3 runs (40 to 180 atoms): 43 to 489 s each on 16 vCPUs (Intel Xeon)."]}